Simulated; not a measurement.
{"property": "nucleation of a metal on a surface: a small cluster, flat against heaped", "metal": "Pd", "atoms": 5, "substrate": "bare monoclinic HfO₂(-111)", "series": ["Pd clusters on bare monoclinic HfO₂(-111), by the number of atoms", "Clusters of 5 atoms on bare monoclinic HfO₂(-111), by the metal", "Clusters of 5 Pd atoms, by the substrate"], "slab": "The slab was cut from the bulk crystal, with 3 trilayers, of which the lowest is held. Its back is bare and relaxed. Its cell has 108 atoms.", "method": "Plane-wave PAW DFT, with a dipole correction, a 2×2 k-mesh and 0.03 eV of Gaussian smearing, from which the energies are extrapolated to none. r²SCAN+rVV10 (cutoff 570 eV) chose the structures. PBEsol (510 eV) and rev-vdW-DF2 (510 eV) relaxed those again wherever they give a value, with no wider search. All are on r²SCAN+rVV10's lattice. In the DFT code each final energy had a search for lower electronic states with collinear spins, which doesn't try every magnetic order. There is no spin–orbit, zero-point or thermal term, and no vibrations were calculated. The free atom is in each method's lowest state, which needn't be the real atom's.", "search": "The learned potentials PET-MAD-S v1.6.0 and PET-OMat-S v1.0.0 (with D3) and a third one relaxed 470 random, grown and altered starts, and any that split or came within 4.3 Å of its periodic image was dropped. r²SCAN+rVV10 at 450 eV on a 1×1 k-mesh shifted off Γ began to relax 27 of their low structures, and went on with 8, of which 3 had the full settings. A potential also chose some of the relaxations' steps, but every structure here ends on DFT's own forces (at most 0.06 eV/Å, or 0.08 in the other relaxed methods).", "definitions": "A cluster is heaped if an atom sits on top of others, or stands over 1.2 Å above one and clearly further from the slab, so an upright one counts. Any other is called flat, and can be tilted, puckered or even three-dimensional. Either may be a saddle. One under which a bond of the slab has parted counts apart, as reacted. Reactions, alloying and defects weren't searched for. But for their difference, the energies are of the lower of flat and heaped, and a positive binding is a gain.", "known_errors": "This method missed our own marks against measurements. In r²SCAN+rVV10, dimers' binding on metals had a median error of 47% (0.09 eV; always guessing the measured median gives 34%), too strong in 6 of 14, with the right sign in 10 of 11 changes over 0.1 eV. Lone atoms' binding, nearly all on metals, had a median error of 26% (0.53 eV; always guessing the measured median gives 15%), too strong in 21 of 26, with the right sign in 48 of 62 changes over 0.1 eV. Whether the flat cluster of six is the lower gave the observed wetting in 50 of 59 pairs, and wrongly said 'wets' in 9 and 'does not wet' in 0, while guessing that metals alone are wetted gets 50. No nitride, silica or passivated face was among these. A search of twice the effort from another seed, on 25 random pairs of this sort, ended over 0.1 eV lower for 8 of 129 structures and as much higher for 1 (by at most 1.2 eV, or 11% of that one's binding against free atoms). It found 6 forms that the first hadn't, and missed 3. With a denser mesh (and a metal one layer thicker) or a wider sheet, the binding per atom of 12 clusters of four against free atoms moved by at most 0.09 eV (2%). Heaped less flat moved by at most 0.11 eV (10% of its mean size), but for one case whose new search missed the lowest heap, by 2.0 eV.", "doubts": ["Bulk Pd is magnetic in r²SCAN+rVV10, which the real metal isn't."], "energies_eV": {"heaped less flat, for the whole cluster (positive if flat is lower)": {"r²SCAN+rVV10": -0.85, "PBEsol": -0.77, "rev-vdW-DF2": -0.76}, "binding per atom, against lone adatoms": {"r²SCAN+rVV10": 0.72, "PBEsol": 0.76, "rev-vdW-DF2": 0.69}, "binding of the last atom, against a lone adatom": {"r²SCAN+rVV10": 1.1, "PBEsol": 1.22, "rev-vdW-DF2": 1.08}, "energy per atom over the bulk metal": {"r²SCAN+rVV10": 1.34, "PBEsol": 1.37, "rev-vdW-DF2": 1.28}, "binding per atom, against free atoms": {"r²SCAN+rVV10": 3.1, "PBEsol": 3.07, "rev-vdW-DF2": 2.74}, "binding against two clusters, of 3 and 2 atoms": {"r²SCAN+rVV10": 2.07, "PBEsol": 2.4, "rev-vdW-DF2": 2.2}}, "agreement_on_the_sign": {"heaped less flat, for the whole cluster (positive if flat is lower)": "all 3 methods agree", "binding per atom, against lone adatoms": "all 3 methods agree"}, "structures_in_r²SCAN+rVV10": {"surface_cell_ang": [[11.87, 0.0], [-4.94, 11.03]], "flat": {"shape": "planar", "raised_atoms": 0, "distances_between_neighbours_ang": [2.51, 2.52, 2.57, 2.58, 2.65, 2.68, 2.92], "each_atom's_nearest_in_the_slab_ang": ["Hf 2.78, O 2.97", "O 2.12", "O 2.09", "O 2.15", "O 2.18"], "heights_over_the_clean_slab's_highest_atom_but_H_ang": [1.4, 0.84, 1.32, 0.87, 1.06], "largest_move_of_a_slab_atom_but_H_ang": 0.46, "bader_charge_e": -0.05, "atoms'_Hirshfeld_moments_muB": [0.2, 0.2, -0.2, 0.0, -0.2], "moment_of_the_cell_muB": 0.0, "highest_filled_and_lowest_empty_level_on_the_mesh_from_the_vacuum_eV": [-4.89, -4.34], "binding_within_the_cluster_lifted_off_and_frozen_eV": 8.55, "binding_of_that_frozen_cluster_to_the_slab_eV": 6.11, "distance_to_its_periodic_image_ang": 7.1, "atoms_from_its_middle_ang": ["Pd -0.73 -0.23 0.30", "Pd 0.03 -2.56 -0.26", "Pd 1.86 -0.80 0.22", "Pd 0.86 1.65 -0.23", "Pd -2.03 1.95 -0.04"], "nearest_slab_atoms_ang": ["O 2.07 -0.90 -1.86", "O -1.70 -3.48 -1.08", "O 1.87 3.07 -1.49", "O -1.15 3.65 -1.08", "O 1.18 -4.45 -1.52", "O -3.84 2.95 -1.60", "Hf -3.19 0.77 -2.26", "Hf -0.04 -0.39 -2.39", "O 0.38 -2.41 -3.06", "O -1.23 1.37 -2.69", "Hf 3.06 1.10 -1.97", "Hf 0.04 2.97 -2.62", "O -2.02 -0.99 -2.26", "Hf -0.62 -4.33 -2.62", "O 1.24 1.16 -3.24", "Hf 2.44 -2.93 -2.25", "O 4.57 0.17 -1.08"]}, "heaped": {"shape": "three-dimensional", "raised_atoms": 1, "distances_between_neighbours_ang": [2.52, 2.56, 2.58, 2.64, 2.66, 2.67, 2.68, 2.69, 3.2], "each_atom's_nearest_in_the_slab_ang": ["O 2.10", "Hf 4.36", "O 2.23, O 2.37", "O 2.23", "O 2.13"], "heights_over_the_clean_slab's_highest_atom_but_H_ang": [1.17, 2.88, 0.69, 1.39, 1.11], "largest_move_of_a_slab_atom_but_H_ang": 0.47, "bader_charge_e": -0.03, "atoms'_Hirshfeld_moments_muB": [0.4, 0.4, 0.5, 0.4, 0.2], "moment_of_the_cell_muB": 2.0, "highest_filled_and_lowest_empty_level_on_the_mesh_from_the_vacuum_eV": [-4.68, -4.15], "binding_within_the_cluster_lifted_off_and_frozen_eV": 9.91, "binding_of_that_frozen_cluster_to_the_slab_eV": 5.6, "distance_to_its_periodic_image_ang": 7.7, "atoms_from_its_middle_ang": ["Pd -0.05 -1.64 -0.27", "Pd 0.09 0.29 1.43", "Pd -0.04 1.52 -0.76", "Pd -2.08 -0.09 -0.06", "Pd 2.07 -0.07 -0.34"], "nearest_slab_atoms_ang": ["O -0.56 -3.32 -1.44", "O 3.10 -0.80 -2.06", "O -0.19 1.53 -2.98", "O -3.35 -0.68 -1.80", "O -0.01 3.79 -1.46", "Hf 0.97 -0.33 -2.80", "Hf -2.15 0.92 -2.64", "O -1.01 -0.90 -2.85", "Hf 1.17 3.13 -2.96", "Hf 4.10 1.17 -2.32", "Hf -2.18 -2.52 -2.38", "O -2.71 3.00 -2.03"]}}, "lone_adatom": {"binding_against_the_free_atom_eV": {"r²SCAN+rVV10": 2.38, "PBEsol": 2.31, "rev-vdW-DF2": 2.05}, "in_r²SCAN+rVV10": {"each_atom's_nearest_in_the_slab_ang": ["O 2.27, O 2.32, Hf 2.58"], "heights_over_the_clean_slab's_highest_atom_but_H_ang": [0.62], "largest_move_of_a_slab_atom_but_H_ang": 0.29, "bader_charge_e": 0.06, "atoms'_Hirshfeld_moments_muB": [0.0], "moment_of_the_cell_muB": 0.0, "highest_filled_and_lowest_empty_level_on_the_mesh_from_the_vacuum_eV": [-5.25, -2.56]}}, "free_atom's_unpaired_electrons": {"r²SCAN+rVV10": 0.0, "PBEsol": 0.0, "rev-vdW-DF2": 0.0, "HSE06+D3(BJ)": 0.0}, "bulk_metal_cohesive_energy_eV": {"r²SCAN+rVV10": 4.44, "PBEsol": 4.44, "rev-vdW-DF2": 4.02}, "clean_slab_in_r²SCAN+rVV10": {"band_edges_from_the_vacuum_on_a_2x2_mesh_through_Gamma_eV": [-6.84, -2.35]}, "other_runs": "Those of the lone adatom, the clean slab and the other references are in this pair's record of two atoms, and each smaller cluster's in its own.", "run_times": ["relaxations with a learned potential, and not DFT, 5 runs (113 atoms): 1 to 31 s each on one shared H100.", "search for a cluster's structures on the learned potential PET-MAD-S v1.6.0 (113 atoms): 587 s on 8 vCPUs (Intel Xeon).", "search for a cluster's structures on the learned potential PET-OMat-S v1.0.0 (113 atoms): 503 s on 8 vCPUs (Intel Xeon).", "r²SCAN+rVV10 points of a first look at a cluster, in the DFT code, 12 runs (113 atoms): 168 to 724 s each on 8 vCPUs (AMD EPYC, AMD EPYC 9755, Intel Xeon).", "r²SCAN+rVV10 points of a first look at a cluster (first steps chosen on PET-OMat-S v1.0.0, corrected to them), in the DFT code, 9 runs (113 atoms): 193 to 716 s each on 8 vCPUs (AMD EPYC, Intel Xeon).", "r²SCAN+rVV10 points of a first look at a cluster (first steps chosen on PET-MAD-S v1.6.0, corrected to them), in the DFT code, 6 runs (113 atoms): 183 to 852 s each on 8 vCPUs (AMD EPYC, Intel Xeon).", "r²SCAN+rVV10 points that relax a cluster, in the DFT code, 4 runs (113 atoms): 135 to 556 s each on 8 vCPUs (AMD EPYC, Intel Xeon).", "r²SCAN+rVV10 points that relax a cluster (first steps chosen on PET-MAD-S v1.6.0, corrected to them), in the DFT code, 3 runs (113 atoms): 230 to 459 s each on 8 vCPUs (AMD EPYC, AMD EPYC 9755, Intel Xeon).", "r²SCAN+rVV10 points that relax a cluster (first steps chosen on PET-OMat-S v1.0.0, corrected to them), in the DFT code (113 atoms): 1,376 s on 8 vCPUs (AMD EPYC 9755).", "r²SCAN+rVV10 points that relax a cluster, with the search for lower states, in the DFT code (113 atoms): 2,108 s on 16 vCPUs (AMD EPYC).", "r²SCAN+rVV10 points that relax a cluster, with the search for lower states (first steps chosen on PET-MAD-S v1.6.0, corrected to them), in the DFT code, 2 runs (113 atoms): 1,698 to 2,218 s each on 16 vCPUs (AMD EPYC, Intel Xeon).", "PBEsol points that relax a cluster, with the search for lower states, in the DFT code (113 atoms): 778 s on 16 vCPUs (Intel Xeon).", "rev-vdW-DF2 points that relax a cluster, with the search for lower states, in the DFT code (113 atoms): 618 s on 16 vCPUs (AMD EPYC).", "r²SCAN+rVV10 single points of a cluster lifted off its slab, with the search for lower states, in the DFT code, 2 runs (5 atoms): 427 to 514 s each on 8 vCPUs (Intel Xeon).", "PBEsol points that relax a cluster, with the search for lower states (first steps chosen on PET-MAD-S v1.6.0, corrected to them), in the DFT code (113 atoms): 1,008 s on 16 vCPUs (Intel Xeon).", "rev-vdW-DF2 points that relax a cluster, with the search for lower states (first steps chosen on PET-MAD-S v1.6.0, corrected to them), in the DFT code (113 atoms): 757 s on 16 vCPUs (Intel Xeon)."]}